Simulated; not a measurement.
{"material": "P2₁/m Zn₃Mo₂O₉(001) on P-6m2 InSe(0001)", "family": "junctions of semiconductors and insulators", "design": {"substrate": "InSe P-6m2", "film": "Zn3Mo2O9", "fit": 1}, "method": "One abrupt interface between two stoichiometric slabs in vacuum, at 0 K, with the film strained to the substrate. Indices are on the axes of each space group's standard setting. Each crystal was relaxed beforehand in r²SCAN+rVV10 in VASP. The learned potential PET-MAD ranked its faces and endings, and with D3 chose the arrangement, and but for magnetic metals and some other magnets set the film's thinning and inner displacements and each slab's far face, which DFT holds as they are. r²SCAN+rVV10 in our DFT code (PAW, 480 eV, dipole correction) relaxed up to 6 Å on each side of the interface, and the same atoms of each slab alone, for up to three pairs of endings. The values are those of the pair with the highest work of separation less the cost of its two cuts, which is the potential's less what the bare slabs gain in DFT. Band edges are those of the unstrained bulk crystals in HSE06, plus any spin–orbit shift from r²SCAN in VASP, lined up by the atoms' potentials in each slab's middle, and followed to the interface along any field there.", "check_against_measurements": {"summary": "The valence offsets were compared with published measurements on 103 pairs, whatever face was measured, and the conduction offsets on 40, many of them derived from measured gaps. They were 0.91 and 0.93 eV off (root mean square). Half of the valence offsets were within 0.38 eV, but 19 missed by over 1 eV, and the worst by 3.9 eV. Sorted afterwards, those with a face that is said to be made neutral by a partly filled plane, or with a warning of a field, did no better than predicting no change, and those with a gap of over 6 eV were about 1.2 eV off. The work and the dipole are unchecked. About a fifth of the library was added after this comparison: most of its magnets, ordered alloys and semimetals, every crystal of over 24 atoms, and those with Pr, Nd or a noble gas.", "properties": {"valence offset": {"bar": "missed, with a mean error in a change of 0.92 eV, against a bar of 0.35 and 1.76 for predicting no change", "least_change_taken_as_resolved": "0.95 eV"}, "conduction offset": {"bar": "missed, with a mean error in a change of 0.70 eV, against a bar of 0.35 and 1.42 for predicting no change", "least_change_taken_as_resolved": "0.95 eV"}}}, "warnings": ["Only those faces of Zn₃Mo₂O₉ that have small cells were tried, so it may have one of lower energy.", "Nothing tests how far the two crystals would react in time, or whether this interface could be grown. Other faces, endings or oxygen contents can give very different values."], "substrate": {"formula": "InSe", "space_group": "P-6m2", "lattice_lengths_A": [4.026, 4.026, 16.891], "face": "(0001)", "cells_in_the_ending": 1, "outer_planes_before_relaxing": "Se, In at 1.3 Å", "on_the_relaxed_bare_face": "each element's outermost atom lies at a depth of 0.0 Å for Se and 1.3 Å for In", "hse06_gap_eV": 1.1, "r2scan_rvv10_gap_without_spin_orbit_coupling_eV": 0.79, "spin_orbit_coupling_included": true, "bare_ionisation_energy_eV": 5.66, "bare_electron_affinity_eV": 4.56}, "film": {"formula": "Zn3Mo2O9", "space_group": "P2_1/m", "lattice_lengths_A": [7.721, 7.091, 8.348], "face": "(001)", "cells_in_the_ending": 1, "outer_planes_before_relaxing": "O, Zn₂O₄ at 0.4 Å, Mo₂O at 0.9 Å, O₂ at 2.4 Å", "on_the_relaxed_bare_face": "each element's outermost atom lies at a depth of 0.0 Å for O, 0.5 Å for Zn and 0.7 Å for Mo", "note": "The lattice lengths are the unstrained crystal's, and the bare levels the strained film's.", "hse06_gap_eV": 4.4, "r2scan_rvv10_gap_without_spin_orbit_coupling_eV": 3.17, "spin_orbit_coupling_included": true, "bare_ionisation_energy_eV": 7.67, "bare_electron_affinity_eV": 3.26}, "fit": "1 cell of Zn₃Mo₂O₉(001) on 4 of InSe(0001), with [010] along [1-100], in 56.1 Å² and 148 atoms; the film is strained by +4.3% and −1.7% in the plane and −0.9% along its normal", "values": {"valence_offset_eV": -1.48, "conduction_offset_eV": 1.83, "work_of_separation_J_per_m2": 0.32, "shortest_distance_across_A": 2.85, "interface_dipole_eV": 0.53, "alignment": "straddling (type I), with the lower conduction edge in InSe and the higher valence edge in InSe"}, "standard_errors": {"work_of_separation_J_per_m2": 0.01, "interface_dipole_eV": 0.17, "shortest_distance_across_A": 0.01}, "definitions": {"valence_offset_eV": "The film's valence edge less the substrate's.", "conduction_offset_eV": "The film's conduction edge less the substrate's.", "work_of_separation_J_per_m2": "The energy to part the interface into two relaxed slabs, with the film still strained.", "shortest_distance_across_A": "The shortest distance between an atom of the substrate and one of the film.", "interface_dipole_eV": "How far joining raises the film's levels against the substrate's, from where a common vacuum level puts them.", "standard_errors": "Rough allowances for tied endings, a field in a slab, charge in r²SCAN's bands or a semimetal's gap on the k-mesh. They aren't statistical, and leave out the method's own error."}, "search": ["the learned potential PET-MAD, with D3's dispersion, relaxed 48 placings of 3 pairs of endings, and has a work of separation of 0.32 J/m² for this one", "InSe ends, before relaxing and in one cell of its face, in Se, In at 1.3 Å", "Zn₃Mo₂O₉ ends, before relaxing and in one cell of its face, in O, Zn₂O₄ at 0.4 Å, Mo₂O at 0.9 Å, O₂ at 2.4 Å"], "other_endings": ["in the same DFT with Zn₃Mo₂O₉ ending in Zn₂O₂, O at 1.2 Å, Zn₂O₄ at 1.6 Å, Mo₂O at 2.1 Å, which ranks 0.02 J/m² behind: valence offset −1.48 eV, conduction offset +1.82 eV, dipole +0.18 eV and work of separation 0.31 J/m², with a bare ionisation energy of 7.32 eV for Zn₃Mo₂O₉ and Zn–Se nearest across (its joined cell's furthest atom, of Zn, moved 0.29 Å)", "in the same DFT with Zn₃Mo₂O₉ ending in O₂, Mo₂O at 1.9 Å, Zn₂O₄ at 2.4 Å, O at 2.8 Å (the cut goes through a plane of O₃, and leaves it partly filled, with O₂), which ranks 0.19 J/m² behind: valence offset −3.09 eV, conduction offset +0.22 eV, dipole +0.11 eV and work of separation 0.16 J/m², with a bare ionisation energy of 8.86 eV for Zn₃Mo₂O₉ and O–Se nearest across (its joined cell's furthest atom, of Zn, moved 0.34 Å)", "another pair of endings ties with the first, in this ranking or in the potential's alone, so its values could have come first"], "bonding": "shortest distance across 2.85 Å (Zn–Se, the film's atom first); contacts within 1.17 times their covalent radii and 0.7 Å of both atoms' shortest: none", "structure": {"cell_A": [[0.0, 6.973, 0.0], [-8.052, 0.0, 0.0], [0.0, 0.0, 67.2]], "symbols": "Se In In Se Se In In Se Se In In Se Se In In Se Se In In Se Se In In Se Se In In Se Se In In Se Se In In Se Se In In Se Se In In Se Se In In Se Se In In Se Se In In Se Se In In Se Se In In Se O Zn Zn O O O O Zn O O Zn O Mo Mo O O O O Mo Mo O Zn O O Zn O O O O Zn Zn O O O O Zn O O Zn O Mo Mo O O O O Mo Mo O Zn O O Zn O O O O Zn Zn O O O O Zn O O Zn O Mo Mo O O O O Mo Mo O Zn O O Zn O O O", "substrate_atoms": 64, "positions_from_the_learned_potential_A": [[-4.02, 0.01, 6.67], [-4.02, 2.33, 7.94], [-4.03, 2.32, 10.73], [-4.03, 0.0, 12.0], [-2.01, 1.16, 15.12], [-4.03, 0.0, 16.39], [-4.03, 0.0, 19.18], [-2.01, 1.16, 20.45], [-4.03, 0.0, 23.57], [-4.03, 2.32, 24.84], [-4.03, 2.32, 27.62], [-4.03, 0.0, 28.89], [-2.01, 1.16, 32.01], [-4.03, 0.0, 33.27], [-4.05, 6.95, 36.06], [-2.01, 1.16, 37.22], [-6.03, 3.49, 6.67], [-6.03, 5.82, 7.94], [-6.04, 5.81, 10.73], [-6.04, 3.49, 12.0], [-4.03, 4.65, 15.12], [-6.04, 3.49, 16.39], [-6.04, 3.49, 19.18], [-4.03, 4.65, 20.45], [-6.04, 3.49, 23.57], [-6.04, 5.81, 24.84], [-6.04, 5.81, 27.62], [-6.04, 3.49, 28.89], [-4.03, 4.65, 32.01], [-6.04, 3.49, 33.3], [-6.06, 3.49, 36.11], [-4.02, 4.64, 37.32], [-8.05, 0.01, 6.67], [-8.05, 2.33, 7.94], [0.0, 2.32, 10.73], [0.0, 0.0, 12.0], [-6.04, 1.16, 15.12], [0.0, 0.0, 16.39], [0.0, 0.0, 19.18], [-6.04, 1.16, 20.45], [0.0, 0.0, 23.57], [0.0, 2.32, 24.84], [0.0, 2.32, 27.62], [0.0, 0.0, 28.89], [-6.04, 1.16, 32.01], [-8.04, 6.97, 33.28], [-8.04, 6.92, 36.07], [-6.05, 1.14, 37.34], [-2.01, 3.49, 6.67], [-2.01, 5.82, 7.94], [-2.01, 5.81, 10.73], [-2.01, 3.49, 12.0], [0.0, 4.65, 15.12], [-2.01, 3.49, 16.39], [-2.01, 3.49, 19.18], [0.0, 4.65, 20.45], [-2.01, 3.49, 23.57], [-2.01, 5.81, 24.84], [-2.01, 5.81, 27.62], [-2.01, 3.49, 28.89], [0.0, 4.65, 32.01], [-2.01, 3.49, 33.27], [-2.0, 3.51, 36.05], [-0.02, 4.64, 37.39], [-4.15, 4.65, 60.53], [-3.54, 6.39, 60.36], [-3.54, 2.9, 60.37], [-2.92, 1.16, 60.45], [-7.48, 4.65, 59.44], [-5.34, 2.57, 59.21], [-5.32, 6.72, 59.19], [-5.56, 4.64, 59.18], [-1.9, 3.23, 59.01], [-1.9, 6.06, 59.0], [-1.7, 1.16, 58.93], [-7.81, 1.15, 58.74], [-0.94, 4.65, 58.54], [-6.08, 1.16, 58.44], [-5.39, 4.64, 57.21], [-2.39, 1.16, 57.07], [-0.61, 4.64, 56.82], [-5.79, 1.18, 56.72], [-5.1, 4.66, 55.48], [-2.06, 1.16, 55.35], [-3.36, 4.64, 55.21], [-1.4, 4.65, 55.02], [-1.1, 2.57, 54.89], [-1.09, 6.71, 54.89], [-5.55, 1.17, 54.77], [-5.85, 3.25, 54.71], [-5.89, 6.07, 54.73], [-3.6, 1.19, 54.48], [-0.35, 4.65, 53.33], [-7.61, 6.39, 53.29], [-7.6, 2.91, 53.3], [-6.82, 1.17, 53.25], [-3.56, 4.63, 52.1], [-1.31, 2.57, 51.87], [-1.28, 6.72, 51.85], [-1.61, 4.65, 51.81], [-6.06, 3.25, 51.7], [-6.07, 6.08, 51.69], [-5.76, 1.17, 51.57], [-3.8, 1.18, 51.37], [-5.1, 4.66, 51.23], [-2.06, 1.16, 51.1], [-1.4, 4.65, 49.87], [-6.45, 1.17, 49.73], [-4.77, 4.65, 49.51], [-1.77, 1.17, 49.37], [-1.11, 4.66, 48.14], [-6.12, 1.16, 48.0], [-7.42, 4.64, 47.86], [-5.46, 4.65, 47.67], [-5.16, 2.57, 47.54], [-5.15, 6.71, 47.54], [-1.56, 1.17, 47.42], [-1.86, 3.25, 47.36], [-1.89, 6.07, 47.39], [-7.66, 1.19, 47.13], [-4.41, 4.65, 45.98], [-3.62, 6.39, 45.94], [-3.61, 2.91, 45.95], [-2.83, 1.17, 45.9], [-7.62, 4.63, 44.75], [-5.35, 2.58, 44.51], [-5.34, 6.71, 44.51], [-5.67, 4.64, 44.44], [-2.09, 3.23, 44.32], [-2.08, 6.07, 44.35], [-1.79, 1.16, 44.21], [-7.88, 1.16, 44.17], [-1.11, 4.65, 43.9], [-6.15, 1.16, 43.82], [-5.63, 4.64, 42.47], [-2.2, 1.15, 42.29], [-0.76, 4.66, 42.19], [-5.97, 1.16, 42.08], [-5.25, 4.65, 40.75], [-2.06, 1.16, 40.55], [-3.49, 4.65, 40.62], [-1.55, 4.65, 40.42], [-1.26, 2.69, 40.06], [-1.25, 6.6, 40.05], [-5.62, 1.16, 40.17], [-5.9, 3.16, 40.0], [-5.9, 6.13, 40.01], [-3.7, 1.15, 39.91]], "relaxed_positions_A": [[-4.02, 0.01, 6.67], [-4.02, 2.33, 7.94], [-4.03, 2.32, 10.73], [-4.03, 0.0, 12.0], [-2.01, 1.16, 15.12], [-4.03, 0.0, 16.39], [-4.03, 0.0, 19.18], [-2.01, 1.16, 20.45], [-4.03, 0.0, 23.57], [-4.03, 2.32, 24.84], [-4.03, 2.32, 27.62], [-4.03, 0.0, 28.89], [-2.01, 1.16, 32.01], [-4.03, 0.0, 33.28], [-4.05, 6.95, 36.06], [-2.01, 1.16, 37.21], [-6.03, 3.49, 6.67], [-6.03, 5.82, 7.94], [-6.04, 5.81, 10.73], [-6.04, 3.49, 12.0], [-4.03, 4.65, 15.12], [-6.04, 3.49, 16.39], [-6.04, 3.49, 19.18], [-4.03, 4.65, 20.45], [-6.04, 3.49, 23.57], [-6.04, 5.81, 24.84], [-6.04, 5.81, 27.62], [-6.04, 3.49, 28.89], [-4.03, 4.65, 32.01], [-6.04, 3.49, 33.3], [-6.06, 3.5, 36.11], [-4.01, 4.64, 37.32], [-8.05, 0.01, 6.67], [-8.05, 2.33, 7.94], [0.0, 2.32, 10.73], [0.0, 0.0, 12.0], [-6.04, 1.16, 15.12], [0.0, 0.0, 16.39], [0.0, 0.0, 19.18], [-6.04, 1.16, 20.45], [0.0, 0.0, 23.57], [0.0, 2.32, 24.84], [0.0, 2.32, 27.62], [0.0, 0.0, 28.89], [-6.04, 1.16, 32.01], [-8.04, 6.97, 33.28], [-8.04, 6.92, 36.06], [-6.05, 1.15, 37.34], [-2.01, 3.49, 6.67], [-2.01, 5.82, 7.94], [-2.01, 5.81, 10.73], [-2.01, 3.49, 12.0], [0.0, 4.65, 15.12], [-2.01, 3.49, 16.39], [-2.01, 3.49, 19.18], [0.0, 4.65, 20.45], [-2.01, 3.49, 23.57], [-2.01, 5.81, 24.84], [-2.01, 5.81, 27.62], [-2.01, 3.49, 28.89], [0.0, 4.65, 32.01], [-2.01, 3.5, 33.27], [-1.99, 3.52, 36.04], [-0.02, 4.64, 37.4], [-4.15, 4.65, 60.52], [-3.54, 6.39, 60.36], [-3.54, 2.9, 60.36], [-2.91, 1.16, 60.45], [-7.48, 4.65, 59.43], [-5.34, 2.57, 59.21], [-5.32, 6.72, 59.18], [-5.56, 4.64, 59.18], [-1.9, 3.23, 59.0], [-1.9, 6.07, 59.0], [-1.7, 1.16, 58.92], [-7.81, 1.15, 58.73], [-0.94, 4.65, 58.54], [-6.08, 1.16, 58.43], [-5.39, 4.64, 57.2], [-2.39, 1.16, 57.06], [-0.61, 4.64, 56.81], [-5.79, 1.18, 56.71], [-5.1, 4.66, 55.48], [-2.06, 1.16, 55.34], [-3.36, 4.64, 55.21], [-1.4, 4.65, 55.01], [-1.1, 2.57, 54.88], [-1.09, 6.71, 54.88], [-5.55, 1.17, 54.77], [-5.85, 3.25, 54.71], [-5.88, 6.07, 54.73], [-3.6, 1.19, 54.48], [-0.35, 4.65, 53.33], [-7.61, 6.39, 53.28], [-7.6, 2.91, 53.29], [-6.82, 1.17, 53.24], [-3.56, 4.63, 52.1], [-1.31, 2.57, 51.86], [-1.28, 6.72, 51.84], [-1.61, 4.65, 51.8], [-6.06, 3.25, 51.69], [-6.07, 6.08, 51.69], [-5.76, 1.17, 51.56], [-3.8, 1.18, 51.36], [-5.1, 4.66, 51.23], [-2.06, 1.16, 51.09], [-1.4, 4.65, 49.86], [-6.45, 1.17, 49.72], [-4.77, 4.65, 49.5], [-1.77, 1.17, 49.36], [-1.11, 4.66, 48.13], [-6.12, 1.16, 47.99], [-7.42, 4.64, 47.86], [-5.46, 4.65, 47.66], [-5.16, 2.57, 47.53], [-5.15, 6.71, 47.53], [-1.56, 1.17, 47.42], [-1.86, 3.25, 47.36], [-1.89, 6.07, 47.38], [-7.66, 1.19, 47.13], [-4.41, 4.65, 45.98], [-3.61, 6.39, 45.93], [-3.61, 2.91, 45.94], [-2.83, 1.17, 45.89], [-7.62, 4.63, 44.75], [-5.34, 2.58, 44.5], [-5.34, 6.71, 44.5], [-5.67, 4.64, 44.44], [-2.1, 3.23, 44.32], [-2.09, 6.07, 44.35], [-1.78, 1.16, 44.2], [-7.87, 1.16, 44.15], [-1.11, 4.65, 43.9], [-6.15, 1.16, 43.81], [-5.63, 4.64, 42.47], [-2.2, 1.15, 42.28], [-0.76, 4.66, 42.18], [-5.95, 1.16, 42.07], [-5.25, 4.65, 40.75], [-2.06, 1.16, 40.53], [-3.49, 4.65, 40.62], [-1.55, 4.65, 40.41], [-1.26, 2.69, 40.05], [-1.26, 6.61, 40.03], [-5.62, 1.16, 40.16], [-5.9, 3.17, 39.99], [-5.9, 6.13, 40.0], [-3.7, 1.16, 39.89]], "largest_force_eV_per_A": 0.014}, "run_times": ["structure search with the learned potential PET-MAD and D3 (148 atoms): 309 s on 16 vCPUs (Intel Xeon).", "r²SCAN+rVV10 potentials and edges of a bulk crystal in our DFT code, 2 runs (8 to 28 atoms): 7 to 9 s each on 16 vCPUs (AMD EPYC).", "HSE06 band edges of a bulk crystal in our DFT code (8 atoms): 10 s on 16 vCPUs (AMD EPYC).", "HSE06 band edges of a bulk crystal in our DFT code (28 atoms): 12 s on 60 vCPUs (AMD EPYC).", "r²SCAN+rVV10 relaxation of a slab in our DFT code, 7 runs (64 to 148 atoms): 35 to 393 s each on 16 vCPUs (AMD EPYC, Intel Xeon).", "r²SCAN+rVV10 single point of a slab in our DFT code, 7 runs (64 to 148 atoms): 61 to 383 s each on 16 vCPUs (AMD EPYC, Intel Xeon)."]}